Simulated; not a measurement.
{"series": "Thermal ALD on tetragonal MoSi₂(110) from Mo(PF3)6", "what_changes": "the co-reactant", "about": "These values are gathered from the members' own records, and the series may have further members that aren't given here. A pair of members is compared in the methods that have both. The methods disagree on it if two put it in opposite orders, each by more than any stated margin, and it's otherwise too close to tell if one is within that margin. Signs are counted likewise. A percentage is null where the mean size is within the margin. Agreement between methods doesn't show that they're right.", "quantities": [{"quantity": "the width of the film's window of self-limited growth up to 400 °C, in K (25 for each temperature in it)", "methods_and_checks": ["Our own mean-field simulations of thermal ALD on one face of the film, every 25 °C from 50 to 650 °C, with rate constants from plane-wave DFT: rev-vdW-DF2's structures and vibrations, and each functional's single points. Doses are 10 Pa of the precursor for 2 s and 100 Pa of each co-reactant for 10 s. optB88-vdW is close kin to rev-vdW-DF2, and RPBE has no dispersion, which can give a molecule a false barrier to landing. The model has only the film's own surface and buries free carbon only where a quantity says so, so it can miss the decomposition that ends a real window. It assumes that by-products never return, so that an uphill cycle can run, that a dose of Si or B limits itself, and that just one layer of a compound film can react in a cycle, and mixes freely. It also assumes that H and a co-reactant's own species don't crowd the precursor's, though in DFT's layers they do. Many windows rest on that, so a note gives rev-vdW-DF2's value with shared crowding where it differs. Each cycle has its own list of steps, whose choice can change a carbon-bearing precursor's growth hundreds of times, and decide whether there is any. A full layer can jam, since a step's products need their whole size in it, which can give a false lack of growth. Growth can be very sensitive to those sizes: making one residue 7% smaller cut one cycle's a hundredfold, and giving fragments that differ only in H their own sizes, in place of one, moved some onsets by over 200 K, in several functionals alike. Growth counts as the film's where it's near its composition, the precursor doesn't go on depositing with its residues, and no one foreign solid stays favoured, with over one atom a nm² of its foreign elements on the face, through all the doses (in unlimited growth, the precursor's) of the last cycle, or of most of the last ones where they swing. One usually is after some dose, so a real film may be impure. Growth doesn't count as self-limited where a longer dose of the precursor, or of a co-reactant with Al or Zn, was found to raise the deposit steeply, to several layers. All four functionals put every checked deposition from a halide, a carbonyl or RuO4 too far uphill, by about half of its enthalpy's mean size, so a lack of growth, or etching, may be false even where they agree. This model missed our pass mark against published processes (70% of each outcome right, and temperatures within 50 K, better than guessing their median and 75% in order). So did an earlier version, whose cases guided its changes. It ran at its own doses, on flat faces, and is fitted to no case, but wasn't built blind to any. Growth counted, self-limited or not, at any temperature that the paper tried, unless one foreign solid stayed favoured. The figures are rev-vdW-DF2's. Its new cases are too few for a pass. Of 6 processes that grew the metal, it grew it in 3, but all of those are just old cases with one more dose. In 6 that grew an oxide or a nitride, it grew no metal, but nothing else either. For 7 precursors, its temperatures of decomposition were a mean 219 K from the published ones (42% of the absolute temperature; +162 K with its sign), or 120 K (23%; +40 K) if their carbon can become graphite, against 85 K for guessing their median. Many of the published ones are only upper bounds, and one is disputed. On the old cases, which are no test of the changes, it grew the metal in 19 of the 24 that did (RPBE in 4, and rev-vdW-DF2 in 2 if every adsorbate crowds every other), and wrongly in 3 of the 11 that didn't. It was off by 78 K (16%; +58 K) in 18 lowest reported temperatures of growth, against 47 K for guessing, and by 267 K (50%; +255 K) in 8 of decomposition, or 126 K (24%; +37 K) with graphite, against 86 K. Temperatures outside 50 to 650 °C count as those ends, and without graphite 9 of the 15 precursors didn't decompose below 650 °C. Most of the processes that grew the metal burn the ligands of Ru, Rh or Ir, and none confirms the model's growth from a chloride, or of a silicide or an aluminide. The model also missed our pass mark on published processes for Co, Cu, Ni, Pt, W and four nitrides, with no silicide or aluminide among them. They were listed beforehand, but the model was then changed after runs on closely related cycles, and a few weren't calculated. In rev-vdW-DF2 it grew the metal in 13 of 15 that did (7 if every adsorbate crowds every other, and 4 in RPBE), though two of those were only a Cu precursor's own decomposition. The count stayed at 13 until more of nitrogen's steps were added, which made it 14, but that came after these results had been seen, so the gain is no test. It grew the metal in just 2 of 12 more that had been set aside as poorer tests. It grew a conducting nitride in 2 of 10 that did, and only from 450 °C. Of 28 that gave an oxide, another nitride or nothing, it wrongly grew the conductor in 11 (4 with that crowding), and nothing in 14. With O₂ or O₃ as the only co-reactant, all 12 processes of Co, Cu, Ni and W really gave oxides, but it gave the metal in 7. It was off by a mean 122 K (23% of the absolute temperature; +89 K with its sign) in 11 lowest reported temperatures of growth, most of all on the nitrides, against 79 K for guessing their median. In 11 temperatures of decomposition, many only bounds and none on Cu or Ni, it was off by 264 K (51%; +264 K), or 135 K (26%; +84 K) with graphite, against 66 K. Those figures count as 650 °C the 2 that didn't grow below that, and the 7 that didn't decompose (1 with graphite)."], "members": [{"member": "Si2Cl6 and then H2", "note": "Up to 400 °C the film is etched as MoCl4 in only some functionals (400 °C in RPBE), so that may be their error.", "rev-vdW-DF2": 0.0, "r²SCAN+rVV10": 0.0, "optB88-vdW": 0.0, "RPBE": 0.0}, {"member": "Si2H6", "rev-vdW-DF2": 0.0, "r²SCAN+rVV10": 0.0, "optB88-vdW": 0.0, "RPBE": 0.0}, {"member": "Si3H8", "rev-vdW-DF2": 0.0, "r²SCAN+rVV10": 0.0, "optB88-vdW": 0.0, "RPBE": 0.0}, {"member": "SiCl4 and then H2", "note": "Up to 400 °C the film is etched as MoCl4 in only some functionals (400 °C in RPBE), so that may be their error.", "rev-vdW-DF2": 0.0, "r²SCAN+rVV10": 0.0, "optB88-vdW": 0.0, "RPBE": 0.0}, {"member": "SiH2I2", "rev-vdW-DF2": 0.0, "r²SCAN+rVV10": 0.0, "optB88-vdW": 0.0, "RPBE": 0.0}, {"member": "SiH3CH3", "rev-vdW-DF2": 0.0, "r²SCAN+rVV10": 0.0, "optB88-vdW": 0.0, "RPBE": 0.0}, {"member": "SiH3Cl", "rev-vdW-DF2": 0.0, "r²SCAN+rVV10": 0.0, "optB88-vdW": 0.0, "RPBE": 0.0}, {"member": "SiH3N(CH3)2", "rev-vdW-DF2": 0.0, "r²SCAN+rVV10": 0.0, "optB88-vdW": 0.0, "RPBE": 0.0}, {"member": "SiH4", "rev-vdW-DF2": 0.0, "r²SCAN+rVV10": 0.0, "optB88-vdW": 0.0, "RPBE": 0.0}, {"member": "SiH4 and then H2", "rev-vdW-DF2": 0.0, "r²SCAN+rVV10": 0.0, "optB88-vdW": 0.0, "RPBE": 0.0}, {"member": "SiHCl3 and then H2", "rev-vdW-DF2": 0.0, "r²SCAN+rVV10": 0.0, "optB88-vdW": 0.0, "RPBE": 0.0}], "agreement": {"margin": 25.0, "all methods but RPBE": {"on_each_member's_sign": {"agree": 0, "disagree": 0, "too_close_to_tell": 11}, "on_each_pair's_order": {"agree": 0, "disagree": 0, "too_close_to_tell": 55}}, "all methods": {"on_each_member's_sign": {"agree": 0, "disagree": 0, "too_close_to_tell": 11}, "on_each_pair's_order": {"agree": 0, "disagree": 0, "too_close_to_tell": 55}}, "r²SCAN+rVV10 against rev-vdW-DF2": {"on_each_member's_sign": {"agree": 0, "disagree": 0, "too_close_to_tell": 11}, "on_each_pair's_order": {"agree": 0, "disagree": 0, "too_close_to_tell": 55}, "mean_difference": 0.0, "mean_absolute_difference_as_percent_of_the_mean_size": null, "mean_absolute_difference_in_changes_between_members_as_percent_of_their_mean_size": null}, "optB88-vdW against rev-vdW-DF2": {"on_each_member's_sign": {"agree": 0, "disagree": 0, "too_close_to_tell": 11}, "on_each_pair's_order": {"agree": 0, "disagree": 0, "too_close_to_tell": 55}, "mean_difference": 0.0, "mean_absolute_difference_as_percent_of_the_mean_size": null, "mean_absolute_difference_in_changes_between_members_as_percent_of_their_mean_size": null}, "RPBE against rev-vdW-DF2": {"on_each_member's_sign": {"agree": 0, "disagree": 0, "too_close_to_tell": 11}, "on_each_pair's_order": {"agree": 0, "disagree": 0, "too_close_to_tell": 55}, "mean_difference": 0.0, "mean_absolute_difference_as_percent_of_the_mean_size": null, "mean_absolute_difference_in_changes_between_members_as_percent_of_their_mean_size": null}}}]}